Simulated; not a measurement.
{"subject": "Segregation of Ar to the Σ5 (001) twist boundary of Mo (bcc)", "series": ["Guests at the Σ5 (001) twist boundary of Mo (bcc), in which the guest changes", "Ar at the grain boundaries of Mo (bcc), in which the boundary changes", "Ar at the Σ5 (001) twist boundary of bcc metals, in which the host changes"], "method": "Plane-wave PAW r²SCAN, at a cutoff of 450 eV, with no spin–orbit coupling, zero-point energy or entropy. The periodic cell has 164 sites and one guest for every 0.99 nm² of the boundary, 10.0 Å from its images. Its size is fixed, and its second boundary, whose atoms are held, is 13.1 Å away. The learned potential PET-MAD proposed forms at the boundary from 76 starts. r²SCAN relaxed 9 of those forms, mostly the likeliest to be lowest. The perfect crystal, in a cell of 128 sites, was searched likewise. The starts had the guest both on sites and in holes, and an atom that it replaces goes to the perfect crystal. The boundary has more symmetry than the whole cell, so some of the forms that were relaxed may be near copies. Only the lowest of any that match is listed. A guest beside a vacancy wasn't tried, and a large one may lie lower there. Relaxations ran to 0.015 eV/Å, looser than the program's default, on 4 k-points with a Gaussian smearing of 0.25 eV. Each energy is a single point on 22 k-points, at a smearing of 0.15 eV, with a search for lower electronic states, extrapolated to no smearing. In those the program solves a few k-points and interpolates to the rest, which isn't its default, and the search's trials take a coarser mesh. The other cells' meshes are about as dense. The other methods are such single points on r²SCAN's lowest structures, scaled to their own volume of Mo: PBEsol (330 eV, lengths × 0.9932) and RPBE (330 eV, lengths × 1.008). Neighbours are an element's atoms up to 1.25 times as far as its nearest. A segregation energy is a form's energy less that of the guest's lowest form in the perfect crystal, so a negative one means that the boundary binds it. Whether the guest would dissolve or precipitate isn't tested.", "known_errors": "In our tests on 14 cases in metals, twice the area moved the lowest segregation energy by 0.04 eV on average (6% of the mean size, and at most 0.20 eV), and the change in the work of separation by 0.05 eV on average (5% of the mean size, and at most 0.39 eV). Harder searches on other potentials found a form over 0.05 eV lower, in the bulk or at the boundary, in none of 40 random cases, and on the faces in 1 of 40.", "lab_check": "This sort missed its lab check, of segregation energies in metals. Differences between guests' enthalpies in one metal were off by 0.43 eV, or 139% of their measured size. The median of three of our higher-energy boundaries stood for a polycrystal. Ours is the lowest site's energy at 0 K, while a measurement is made hot, and averages over many sites.", "clean_boundary": {"method": "r²SCAN", "crystal": "bcc", "sigma": 5, "disorientation_deg": 36.87, "energy_J_m2": 2.285, "excess_volume_A": 0.18, "work_of_separation_J_m2": 4.71, "roomiest_hole_radius_A": 2.09, "roomiest_hole_radius_in_the_bulk_A": 1.76, "repeat_in_coincidence_cells": 1, "found_by": "A search of 1,030 trials on interatomic potentials, ranked by the learned PET-MAD, varied the grains' slide, the boundary's number of atoms and its repeat, at the crystal's composition. r²SCAN relaxed the lowest candidates, and this is the lowest of those that ended soundly, or the simplest that ties with it. Another form lies within 3% of its energy."}, "in_the_perfect_crystal": [{"form": "in place of Mo", "r²SCAN": {"site_without_the_guest": {"neighbours": "14 Mo at a mean 2.91 Å", "Voronoi_volume_A3": 15.6}, "guest_to_neighbours_A": {"Mo": [2.77, 2.77, 2.77, 2.77, 2.78, 2.78, 2.78, 2.78, 3.2, 3.2, 3.2, 3.2, 3.2, 3.2]}, "guest_Voronoi_volume_A3": 16.4, "largest_move_of_the_host_A": 0.05, "guest_Bader_charge_e": -0.3}}], "at_the_boundary": [{"form": "in place of Mo, 1.6 Å from the plane", "r²SCAN": {"site_without_the_guest": {"neighbours": "11 Mo at a mean 2.83 Å", "Voronoi_volume_A3": 15.9}, "guest_off_that_site_A": 0.72, "guest_to_neighbours_A": {"Mo": [2.44, 2.55, 2.66, 2.69, 2.94, 3.03]}, "guest_Voronoi_volume_A3": 18.2, "largest_move_of_the_host_A": 0.55, "guest_Bader_charge_e": -0.27, "segregation_energy_eV": -1.91}}, {"form": "in place of Mo, 0.4 Å from the plane", "r²SCAN": {"site_without_the_guest": {"neighbours": "10 Mo at a mean 2.78 Å", "Voronoi_volume_A3": 15.8}, "guest_off_that_site_A": 0.5, "guest_to_neighbours_A": {"Mo": [2.46, 2.54, 2.57, 2.82, 2.95, 3.05]}, "guest_Voronoi_volume_A3": 17.9, "largest_move_of_the_host_A": 0.33, "guest_Bader_charge_e": -0.29, "segregation_energy_eV": -1.89}}, {"form": "in place of Mo, on the plane (the roomiest site)", "r²SCAN": {"site_without_the_guest": {"neighbours": "12 Mo at a mean 2.93 Å", "Voronoi_volume_A3": 17.3}, "guest_to_neighbours_A": {"Mo": [2.69, 2.69, 2.93, 2.94, 2.94, 2.94, 2.97, 2.97, 3.17, 3.17, 3.31, 3.32]}, "guest_Voronoi_volume_A3": 18.7, "largest_move_of_the_host_A": 0.17, "guest_Bader_charge_e": -0.23, "segregation_energy_eV": -1.66}}, {"form": "in place of Mo, 1.3 Å from the plane (the tightest site)", "r²SCAN": {"site_without_the_guest": {"neighbours": "13 Mo at a mean 2.87 Å", "Voronoi_volume_A3": 15.3}, "guest_off_that_site_A": 0.61, "guest_to_neighbours_A": {"Mo": [2.5, 2.5, 2.53, 2.54, 3.06, 3.06, 3.06, 3.07]}, "guest_Voronoi_volume_A3": 16.8, "largest_move_of_the_host_A": 0.35, "guest_Bader_charge_e": -0.29, "segregation_energy_eV": -1.25}}], "lowest_form": {"segregation_energy_eV": {"r²SCAN": -1.91, "PBEsol": -1.51, "RPBE": -1.62}, "agreement": "The methods agree on the sign. In r²SCAN, PBEsol and RPBE the boundary binds the guest. They span 0.40 eV, or 21% of the largest."}, "cohesion": {"method": "The cell is parted at the weakest cut that was found for the clean boundary (others may be as weak) by 13 Å of vacuum, with a dipole correction, and relaxed. The change in the work of separation is the guest's energy on the faces less that in its lowest form at the boundary (Rice and Wang's measure), so a positive one strengthens it and a negative one embrittles it. This is ideal brittle parting, with no plasticity, and it matters only as far as the guest gathers there. r²SCAN relaxed 7 of the potential's forms on the faces.", "lab_check": "This sort passed its lab check, of the sign of a guest's effect on cohesion in metals. Most of those measurements are loose, and the size of the change is unchecked.", "doubts": ["Some of these results are doubtful; see the notes after them."], "with_the_guest_in_its_lowest_form_on_or_just_under_either_face": {"form": "1.8 Å beyond the outermost plane of a face, with one Mo site left empty 2.9 Å away", "r²SCAN": {"site_without_the_guest": {"neighbours": "5 Mo at a mean 2.61 Å"}, "guest_off_that_site_A": 2.87, "guest_to_neighbours_A": {"Mo": [3.2]}, "largest_move_of_the_host_A": 0.49, "guest_Bader_charge_e": -0.03, "change_in_work_function_eV": -0.01, "segregation_energy_eV": -8.8}, "change_in_work_of_separation_eV_per_guest": {"r²SCAN": -6.89, "PBEsol": -6.65, "RPBE": -6.95}, "at_this_coverage": {"r²SCAN": {"J_m2": -1.11, "percent_of_the_clean_work": -23.6}}, "agreement": "The methods agree on the sign. In r²SCAN, PBEsol and RPBE it lowers the work of separation of the boundary. They span 0.30 eV, or 4% of the largest."}, "with_the_guest_left_where_that_cut_finds_it": {"form": "2.9 Å beyond the outermost plane of a face, with one Mo site left empty on the other face", "r²SCAN": {"site_without_the_guest": {"neighbours": "7 Mo at a mean 2.80 Å"}, "guest_to_neighbours_A": {"Mo": [2.83]}, "largest_move_of_the_host_A": 0.49, "guest_Bader_charge_e": -0.01, "change_in_work_function_eV": -0.35, "segregation_energy_eV": -8.26}, "change_in_work_of_separation_eV_per_guest": {"r²SCAN": -6.35, "PBEsol": -6.1, "RPBE": -6.47}, "at_this_coverage": {"r²SCAN": {"J_m2": -1.02, "percent_of_the_clean_work": -21.8}}, "agreement": "The methods agree on the sign. In r²SCAN, PBEsol and RPBE it lowers the work of this parting, which isn't the easiest. They span 0.37 eV, or 6% of the largest."}, "notes_on_the_results": {"doubts": ["The host's moves on the faces count from a stored cell, which moves by up to 0.5 Å with no guest."]}}, "structure": {"about": "The lowest form at the boundary, relaxed in r²SCAN, in Å, from the guest outwards. The boundary is normal to z.", "cell": [[9.964, 0.0, 0.0], [0.0, 9.964, 0.0], [-1.984, 1.984, 26.197]], "atoms": "Ar 0.00 0.00 0.00; Mo 0.92 1.12 1.96; Mo -0.68 -2.42 -0.45; Mo -1.79 -0.30 -1.94; Mo 1.29 -1.33 -1.95; Mo -2.22 0.33 1.90; Mo 3.02 -0.16 -0.15; Mo 1.61 -1.97 1.87; Mo -2.76 1.71 -0.39; Mo -0.87 2.97 1.16; Mo -0.73 2.70 -1.82; Mo 2.25 1.69 -1.88; Mo 0.24 0.69 -3.44; Mo -0.28 -0.82 3.47; Mo -1.46 -2.70 1.97; Mo -3.45 -1.47 -0.09; Mo 1.36 3.50 -0.18; Mo 2.24 -3.31 -0.38; Mo -0.76 -2.31 -3.45; Mo 2.80 0.06 3.30; Mo -1.34 2.12 3.54; Mo 3.43 2.25 1.94; Mo -2.75 -3.31 -1.88; Mo 3.24 -0.31 -3.39; Mo -2.75 1.69 -3.44; Mo 0.31 -4.57 1.20; Mo 0.24 -4.36 -1.83; Mo 4.23 -2.05 1.12; Mo -4.76 0.43 1.12; Mo 1.56 3.31 3.29; Mo -3.38 -1.67 3.32; Mo -4.76 0.63 -1.79; Mo 4.31 2.76 -0.36; Mo 1.24 3.66 -3.39; Mo 4.25 -2.26 -1.81; Mo 0.75 1.18 4.97; Mo -3.73 -1.31 -3.36; Mo -3.74 3.24 1.59; Mo 0.78 -3.74 3.54; Mo -1.96 4.86 -0.12; Mo 2.23 -3.29 -3.44; Mo -1.76 -0.31 -5.01; Mo 1.23 -1.31 -5.02; Mo -2.26 0.18 5.04; Mo -3.74 3.66 -1.86; Mo 1.72 -1.79 5.03; Mo -4.25 1.28 3.52; Mo -0.76 2.67 -4.99; Mo 2.22 1.68 -4.99; Mo -1.30 -2.79 4.98; Mo 3.69 -2.89 3.52; Mo -4.00 -3.85 1.96; Mo 3.21 4.68 -1.86; Mo -1.75 4.66 -3.37; Mo 4.22 2.67 -3.42; Mo 3.18 5.10 1.54; Mo -2.11 5.04 3.30; Mo -0.27 4.17 5.00; Mo -4.83 -4.37 -0.36; Mo 3.66 2.18 4.98; Mo -2.76 -3.30 -4.99; Mo 0.24 -4.31 -4.98; Mo 0.23 0.67 -6.58; Mo -0.27 -0.81 6.57; Mo -3.28 3.20 5.00; Mo 4.22 -2.30 -4.98; Mo -0.77 -2.31 -6.56; Mo -1.27 2.17 6.59; Mo 2.72 0.18 6.54; Mo 4.70 4.18 3.52; Mo -3.74 3.67 -4.99; Mo 5.22 0.68 -4.97; Mo -5.26 -0.81 4.99; Mo 3.23 -0.31 -6.54; Mo -2.76 1.69 -6.59; Mo 1.71 3.17 6.52; Mo -3.27 -1.80 6.53; Mo -4.21 -3.79 4.99; Mo 5.21 -4.30 -3.44; Mo 1.23 3.67 -6.54; Mo 0.73 -3.80 6.58; Mo -3.75 -1.31 -6.52; Mo 2.73 5.15 5.01; Mo 2.23 -3.29 -6.58; Mo -4.26 1.19 6.58; Mo 3.23 -5.30 -5.00; Mo 3.71 -2.81 6.58; Mo 4.22 2.68 -6.54; Mo 0.73 1.18 8.13; Mo 1.23 -1.31 -8.13; Mo -1.76 -0.27 -8.14; Mo -2.26 0.18 8.15; Mo 1.72 -1.80 8.14; Mo 2.20 1.68 -8.12; Mo -0.77 2.64 -8.13; Mo -1.76 -5.30 -6.53; Mo -2.26 5.17 6.53; Mo -1.27 -2.80 8.12; Mo -0.27 4.17 8.13; Mo 0.25 -4.30 -8.11; Mo -2.78 -3.30 -8.12; Mo 3.71 2.18 8.13; Mo -3.26 3.18 8.13; Mo -5.25 4.17 6.59; Mo 5.22 -4.31 -6.59; Mo 4.21 -2.34 -8.13; Mo -3.75 3.67 -8.12; Mo 5.23 0.68 -8.11; Mo -5.25 -0.81 8.13; Mo -0.26 -0.82 9.73; Mo 0.38 0.53 -9.80; Mo -0.87 -2.37 -9.60; Mo -4.25 -3.80 8.14; Mo 2.72 5.17 8.14; Mo -1.27 2.18 9.73; Mo 2.72 0.19 9.69; Mo 3.32 -0.24 -9.60; Mo 3.23 -5.26 -8.13; Mo 1.73 3.17 9.68; Mo 1.22 3.67 -9.58; Mo -3.26 -1.81 9.68; Mo -3.76 -1.31 -9.58; Mo -2.91 1.83 -9.79; Mo 0.73 -3.81 9.69; Mo 2.07 -3.15 -9.79; Mo -4.25 1.18 9.69; Mo 4.11 2.61 -9.60; Mo 3.71 -2.80 9.73; Mo -1.66 -5.23 -9.60; Mo -2.26 5.17 9.68; Mo -1.83 -0.07 -11.14; Mo 0.69 1.17 11.27; Mo -0.71 2.43 -11.13; Mo -2.22 0.19 11.28; Mo 1.73 -1.81 11.27; Mo -1.26 -2.79 11.26; Mo -5.24 4.17 9.73; Mo 2.14 2.10 -11.52; Mo -0.26 4.15 11.27; Mo 5.36 -4.45 -9.80; Mo -0.03 -1.86 -11.91; Mo 3.72 2.20 11.26; Mo -3.25 3.17 11.27; Mo 2.47 -0.75 -11.91; Mo 4.27 -2.55 -11.13; Mo -2.84 -2.88 -11.52; Mo -5.24 -0.84 11.26; Mo 0.30 -4.72 -11.52; Mo 3.16 -5.05 -11.14; Mo -4.29 -3.81 11.28; Mo 5.29 0.26 -11.52; Mo 2.76 5.17 11.28; Mo -0.11 -0.97 12.94; Mo 2.79 0.29 12.75; Mo 1.73 3.17 12.73; Mo -1.41 2.33 12.95; Mo -3.25 -1.81 12.73; Mo 4.96 3.12 -11.91; Mo 0.67 -3.91 12.75; Mo -2.51 -5.73 -11.91; Mo -4.31 1.07 12.75; Mo 3.57 -2.66 12.95; Mo -2.19 5.27 12.75; Mo -5.09 4.01 12.94"}, "run_times": ["relaxations with the learned potential PET-MAD, which propose the guest's sites, 3 runs (128 to 164 atoms): 139 to 443 s each on 16 vCPUs (AMD EPYC, Intel Xeon).", "r²SCAN relaxation, 4 runs (128 to 129 atoms): 177 to 530 s each on 8 vCPUs (AMD EPYC, AMD EPYC 9755, Intel Xeon).", "r²SCAN single point, with a search for lower electronic states, in the DFT code, 2 runs (128 to 164 atoms): 340 to 1,461 s each on 16 vCPUs (AMD EPYC).", "r²SCAN single point, with a search for lower electronic states, in the DFT code, 10 runs (128 to 164 atoms): 34 to 97 s each on one H100.", "PBEsol stresses of the perfect crystal, for its lattice, in the DFT code (1 atoms): 5 s on 16 vCPUs (AMD EPYC).", "PBEsol single point, with a search for lower electronic states, in the DFT code (128 atoms): 483 s on 16 vCPUs (Intel Xeon Platinum 8488C).", "PBEsol single point, with a search for lower electronic states, in the DFT code, 3 runs (128 to 164 atoms): 21 to 36 s each on one H200.", "RPBE stresses of the perfect crystal, for its lattice, in the DFT code (1 atoms): 4 s on 16 vCPUs (AMD EPYC).", "RPBE single point, with a search for lower electronic states, in the DFT code (128 atoms): 163 s on 16 vCPUs (AMD EPYC).", "RPBE single point, with a search for lower electronic states, in the DFT code, 4 runs (128 to 164 atoms): 17 to 37 s each on one H100.", "r²SCAN relaxation, 13 runs (164 to 165 atoms): 362 to 2,045 s each on 16 vCPUs (AMD EPYC, Intel Xeon, Intel Xeon Platinum 8488C).", "r²SCAN relaxation, 13 runs (164 to 165 atoms): 17 to 95 s each on one H100.", "PBEsol single point, with a search for lower electronic states, in the DFT code, 3 runs (164 atoms): 30 to 33 s each on one H100.", "RPBE single point, with a search for lower electronic states, in the DFT code, 2 runs (164 atoms): 23 to 36 s each on one H200.", "r²SCAN relaxation (164 atoms): 37 s on one H200.", "r²SCAN single point, with a search for lower electronic states, in the DFT code (164 atoms): 82 s on one H200."]}